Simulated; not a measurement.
{"formula": "K4InO3", "space_group": "P-1", "property": "band gap", "method": {"name": "HSE06, without phonons or spin–orbit coupling, but for the values that name the coupling", "program": "dft", "known_error": "In our tests on 31 oxides and halides of Zn, Cd, Ga, In, Ge, Sn or Sb, HSE06's gap was nearly always narrower than the measured one, by 0.55 eV on average."}, "notes": ["Coordinates of k are in the reciprocal axes of the conventional cell."], "structure": {"cell": {"a": 6.759, "b": 6.973, "c": 8.93, "alpha": 69.06, "beta": 82.29, "gamma": 60.71}, "sites": [["K", "2i", 0.0947, 0.4087, 0.1934], ["K", "2i", 0.2507, 0.9935, 0.0082], ["K", "2i", 0.2888, 0.1235, 0.6199], ["K", "2i", 0.2871, 0.7363, 0.4134], ["In", "2i", 0.3909, 0.5787, 0.8372], ["O", "2i", 0.0677, 0.8781, 0.7925], ["O", "2i", 0.3518, 0.3149, 0.8039], ["O", "2i", 0.4259, 0.3293, 0.3597]], "relaxed_in": "r²SCAN", "starting_structure": "a guess, made by putting other elements into another crystal's structure, and relaxing or resizing it with learned potentials"}, "values": {"band_gap_eV": 2.64, "gap_type": "indirect", "valence_top_at": "zone-boundary point k = (0.5, 0.5, 0.5)", "conduction_bottom_at": "zone-boundary point k = (0, 0, 0.5)", "least_direct_gap_eV": 2.73, "least_direct_gap_at": "zone-boundary point k = (0, 0, 0.5)", "band_gap_with_spin_orbit_eV": 2.64}, "ground_state": {"method": "r²SCAN", "program": "dft", "energy_above_hull_meV_per_atom": 5, "band_gap_eV": 2.05, "magnetic_order": "none"}, "notes_on_the_results": {"notes": ["Spin–orbit coupling doesn't change the gap in r²SCAN on this structure, and so is taken not to change HSE06's."]}, "run_times": {"this_property": ["HSE06 single point (16 atoms, 32 k-points): 20 s on 16 vCPUs (Intel Xeon).", "r²SCAN+SOC single point with band energies (16 atoms, 32 k-points, with a search for the band edges over many further k-points): 33 s on 16 vCPUs (Intel Xeon).", "Together these used 14 vCPU-minutes.", "Of these, the runs added for a study of the band edges with spin–orbit coupling (methods run: r²SCAN+SOC) used 8.8 vCPU-minutes.", "A calculation may also rest on runs that weren't added for it."]}}